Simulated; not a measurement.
{"series": "Local modes of C_i in β-Ga₂O₃, by charge", "what_changes": "the charge", "about": "These values are gathered from the members' own records, and the series may have further members that aren't given here. A pair of members is compared in the methods that have both. The methods disagree on it if two put it in opposite orders, each by more than any stated margin, and it's otherwise too close to tell if one is within that margin. Signs are counted likewise. A percentage is null where the mean size is within the margin. Agreement between methods doesn't show that they're right.", "quantities": [{"quantity": "the harmonic wavenumber of the highest local vibrational mode of the defect's light atoms and their neighbours, in cm⁻¹", "methods_and_checks": ["Plane-wave PAW DFT in VASP, by finite displacements, in cells of 64 to 224 sites. Each method relaxes the defect itself, on one fixed lattice. A mode counts as local only outside the host's phonon bands, so a defect with none may still vibrate faster than one whose mode lies in a gap between them. Another method's value is for the mode that is highest in r²SCAN, though it may not be that method's own highest. It's r²SCAN's value times their ratio, which may be from a smaller cell or fewer k-points. A small v is a vacancy. For modes of heavier atoms, r²SCAN passed a check against 45 measured lines in semiconductors, with none in an oxide. It found no mode for one. Its harmonic values of the rest were 2.0% off on average and 9% at worst, and its changes between defects in one host were 8% off, with the right sign in 269 of the 270 that were over 3%. HSE06 was about 2% off, and PBEsol and RPBE 3 to 4% too low."], "members": [{"member": "0", "note": "In r²SCAN it lies 91% above the host's phonon bands. The light atom with the largest share is C (56%), which is nearest to O at 1.25 Å and Ga at 1.94 Å.", "r²SCAN": 1543.0, "HSE06": 1611.0, "PBEsol": 1525.0, "RPBE": 1509.0}, {"member": "+2", "note": "In r²SCAN it lies 83% above the host's phonon bands. The light atom with the largest share is C (61%), which is nearest to O at 1.26 Å and O at 1.31 Å.", "r²SCAN": 1480.0, "HSE06": 1520.0, "PBEsol": 1461.0, "RPBE": 1459.0}, {"member": "+4", "note": "In r²SCAN it lies 77% above the host's phonon bands. The light atom with the largest share is C (74%), which is nearest to O at 1.29 Å and O at 1.29 Å.", "r²SCAN": 1432.0, "HSE06": 1480.0, "PBEsol": 1417.0, "RPBE": 1495.0}], "agreement": {"margin": 10.0, "all methods": {"on_each_member's_sign": {"agree": 3, "disagree": 0}, "on_each_pair's_order": {"agree": 2, "disagree": 1}}, "HSE06 against r²SCAN": {"on_each_member's_sign": {"agree": 3, "disagree": 0}, "on_each_pair's_order": {"agree": 3, "disagree": 0}, "mean_difference": 52.0, "mean_absolute_difference_as_percent_of_the_mean_size": 3.5, "mean_absolute_difference_in_changes_between_members_as_percent_of_their_mean_size": 25.2}, "PBEsol against r²SCAN": {"on_each_member's_sign": {"agree": 3, "disagree": 0}, "on_each_pair's_order": {"agree": 3, "disagree": 0}, "mean_difference": -17.3, "mean_absolute_difference_as_percent_of_the_mean_size": 1.2, "mean_absolute_difference_in_changes_between_members_as_percent_of_their_mean_size": 3.6}, "RPBE against r²SCAN": {"on_each_member's_sign": {"agree": 3, "disagree": 0}, "on_each_pair's_order": {"agree": 2, "disagree": 1}, "mean_difference": 2.67, "mean_absolute_difference_as_percent_of_the_mean_size": 2.6, "mean_absolute_difference_in_changes_between_members_as_percent_of_their_mean_size": 87.4}}}]}